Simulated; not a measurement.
{"formula": "MgPtP", "space_group": "Pmc2_1", "property": "Bader charges", "method": {"name": "r²SCAN, with Bader's analysis of the density", "program": "our DFT code", "known_error": "In our tests on over 100 crystals, our DFT code's and VASP's mean charges of an element differed by 0.01 e in the median, and by about 0.3 e at most, in perchlorates, where our DFT code's match a calculation with all the electrons."}, "notes": ["Sites are numbered by element in the order of the structure's list, and are given only where an element's atoms differ by 0.05 e or more.", "A Bader charge is not an oxidation state: in a salt it's usually smaller, and in an alloy it also counts how the atoms share the space.", "Our own script averages the atoms' charges, and gives any maximum of the density on a bond between two like atoms of a non-metal or metalloid to those atoms.", "Electrons between the atoms, as in an electride, count as an atom's unless the density has a maximum there.", "The values leave out spin–orbit coupling."], "structure": {"cell": {"a": 3.933, "b": 8.259, "c": 6.287}, "sites": [["Mg", "2a", 0, 0.0829, 0], ["Mg", "2a", 0, 0.361, 0.4299], ["Pt", "2b", 0.5, 0.1593, 0.6853], ["Pt", "2b", 0.5, 0.3222, 0.0701], ["P", "2b", 0.5, 0.109, 0.3161], ["P", "2b", 0.5, 0.4337, 0.7364]], "relaxed_in": "r²SCAN", "starting_structure": "a guess, made by putting other elements into another crystal's structure, and relaxing or resizing it with learned potentials"}, "values": {"mean_charges_e": {"Mg": 1.68, "Pt": -0.93, "P": -0.75}, "charges_of_unlike_sites_e": {"P1": -0.86, "P2": -0.63}, "mean_basin_volumes_Å3": {"Mg": 6.0, "Pt": 24.2, "P": 20.9}}, "ground_state": {"method": "r²SCAN", "program": "our DFT code", "energy_above_hull_meV_per_atom": 54, "magnetic_order": "none"}, "run_times": {"this_property": ["Our DFT code, r²SCAN single point with Bader charges (12 atoms, 432 k-points): 82 s on 4 vCPUs (Intel Xeon)."]}}